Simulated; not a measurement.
{"material": "F-43m AgI(110) on I4mm BaSrTi₂O₆(100) [perovskite (110)]", "family": "junctions of semiconductors and insulators", "design": {"substrate": "BaSrTi2O6", "film": "AgI", "fit": 1}, "method": "One abrupt interface between two stoichiometric slabs in vacuum, at 0 K, with the film strained to the substrate. Indices are on the axes of each space group's standard setting. Each crystal was relaxed beforehand in r²SCAN+rVV10 in VASP. The learned potential PET-MAD ranked its faces and endings, and with D3 chose the arrangement, and but for magnetic metals and some other magnets set the film's thinning and inner displacements and each slab's far face, which DFT holds as they are. r²SCAN+rVV10 in our DFT code (PAW, 480 eV, dipole correction) relaxed up to 6 Å on each side of the interface, and the same atoms of each slab alone, for up to three pairs of endings. The values are those of the pair with the highest work of separation less the cost of its two cuts, which is the potential's less what the bare slabs gain in DFT. Band edges are those of the unstrained bulk crystals in HSE06, plus any spin–orbit shift from r²SCAN in VASP, lined up by the atoms' potentials in each slab's middle, and followed to the interface along any field there.", "check_against_measurements": {"summary": "The valence offsets were compared with published measurements on 103 pairs, whatever face was measured, and the conduction offsets on 40, many of them derived from measured gaps. They were 0.91 and 0.93 eV off (root mean square). Half of the valence offsets were within 0.38 eV, but 19 missed by over 1 eV, and the worst by 3.9 eV. Sorted afterwards, those with a face that is said to be made neutral by a partly filled plane, or with a warning of a field, did no better than predicting no change, and those with a gap of over 6 eV were about 1.2 eV off. The work and the dipole are unchecked. About a fifth of the library was added after this comparison: most of its magnets, ordered alloys and semimetals, every crystal of over 24 atoms, and those with Pr, Nd or a noble gas.", "properties": {"valence offset": {"bar": "missed, with a mean error in a change of 0.92 eV, against a bar of 0.35 and 1.76 for predicting no change", "least_change_taken_as_resolved": "0.95 eV"}, "conduction offset": {"bar": "missed, with a mean error in a change of 0.70 eV, against a bar of 0.35 and 1.42 for predicting no change", "least_change_taken_as_resolved": "0.95 eV"}}}, "known_limit": "Our DFT code often warns that a k-mesh, which is shifted off Γ, lacks the crystal's symmetry. For 107 bulk crystals with that warning, the HSE06 gaps were within 0.1 eV of VASP's. Its effect on the slabs is untested.", "warnings": ["BaSrTi₂O₆ is a small ordered cell, which stands for a crystal whose mixed atoms are usually disordered. Its gap and band edges may differ from a random one's by a few tenths of an eV.", "Nothing tests how far the two crystals would react in time, or whether this interface could be grown. Other faces, endings or oxygen contents can give very different values."], "caution": "Some of these results are doubtful; see the notes after them.", "substrate": {"formula": "BaSrTi2O6", "space_group": "I4mm", "lattice_lengths_A": [5.577, 5.577, 7.928], "face": "(100)", "cells_in_the_ending": 1, "outer_planes_before_relaxing": "O₂, BaSrTi₂O₂ at 1.4 Å, O₄ at 2.8 Å (the cut goes through a plane of O₄, and leaves it partly filled, with O₂)", "on_the_relaxed_bare_face": "each element's outermost atom lies at a depth of 0.0 Å for O, 0.9 Å for Ba, 1.1 Å for Sr and 1.2 Å for Ti", "hse06_gap_eV": 3.31, "r2scan_rvv10_gap_without_spin_orbit_coupling_eV": 2.23, "spin_orbit_coupling_included": true, "bare_ionisation_energy_eV": 7.02, "bare_electron_affinity_eV": 3.72}, "film": {"formula": "AgI", "space_group": "F-43m", "lattice_lengths_A": [6.512, 6.512, 6.512], "face": "(110)", "cells_in_the_ending": 1, "outer_planes_before_relaxing": "AgI, AgI at 2.3 Å", "on_the_relaxed_bare_face": "each element's outermost atom lies at a depth of 0.0 Å for I and 1.3 Å for Ag", "note": "The lattice lengths are the unstrained crystal's, and the bare levels the strained film's.", "hse06_gap_eV": 2.28, "r2scan_rvv10_gap_without_spin_orbit_coupling_eV": 1.75, "spin_orbit_coupling_included": true, "bare_ionisation_energy_eV": 6.14, "bare_electron_affinity_eV": 3.87}, "fit": "3 cells of AgI(110) on 2 of BaSrTi₂O₆(100), with [1-1-2] along [001], in 88.4 Å² and 188 atoms; the film is strained by −0.6% and −1.1% in the plane and +1.3% along its normal", "values": {"valence_offset_eV": 1.58, "conduction_offset_eV": 0.55, "work_of_separation_J_per_m2": 0.45, "shortest_distance_across_A": 2.22, "interface_dipole_eV": 0.7, "alignment": "staggered (type II), with the lower conduction edge in BaSrTi₂O₆ and the higher valence edge in AgI"}, "standard_errors": {}, "definitions": {"valence_offset_eV": "The film's valence edge less the substrate's.", "conduction_offset_eV": "The film's conduction edge less the substrate's.", "work_of_separation_J_per_m2": "The energy to part the interface into two relaxed slabs, with the film still strained.", "shortest_distance_across_A": "The shortest distance between an atom of the substrate and one of the film.", "interface_dipole_eV": "How far joining raises the film's levels against the substrate's, from where a common vacuum level puts them."}, "search": ["the learned potential PET-MAD, with D3's dispersion, relaxed 32 placings, and has a work of separation of 0.48 J/m² for this one", "BaSrTi₂O₆ ends, before relaxing and in one cell of its face, in O₂, BaSrTi₂O₂ at 1.4 Å, O₄ at 2.8 Å (the cut goes through a plane of O₄, and leaves it partly filled, with O₂)", "AgI ends, before relaxing and in one cell of its face, in AgI, AgI at 2.3 Å", "BaSrTi₂O₆'s indices are on its ordered cell's axes, and its (100) is the (110) face of its parent perovskite"], "other_endings": [], "bonding": "shortest distance across 2.22 Å (Ag–O, the film's atom first); contacts within 1.17 times their covalent radii and 0.7 Å of both atoms' shortest: Ag–O 3.4 per nm² at 2.22–2.32 Å, I–Ti 2.3 per nm² at 3.24–3.37 Å, I–Ba 3.4 per nm² at 3.49–3.94 Å, I–Sr 2.3 per nm² at 3.59–3.85 Å", "structure": {"cell_A": [[0.0, 7.928, 0.0], [-11.154, 0.0, 0.0], [0.0, 0.0, 50.4]], "symbols": "O O Ba Sr Ti Ti O O O O O O Ba Sr Ti Ti O O O O O O Ba Sr Ti Ti O O O O O O Ba Sr Ti Ti O O O O O O Ba Sr Ti Ti O O O O O O Ba Sr Ti Ti O O O O O O Ba Sr Ti Ti O O O O O O Ba Sr Ti Ti O O O O O O Ba Sr Ti Ti O O O O O O Ba Sr Ti Ti O O O O O O Ba Sr Ti Ti O O O O O O Ba Sr Ti Ti O O O O O O Ba Sr Ti Ti O O O O O O Ba Sr Ti Ti O O O O Ag I Ag I Ag I Ag I Ag I Ag I Ag I Ag I Ag I Ag I Ag I Ag I Ag I Ag I Ag I Ag I Ag I Ag I Ag I Ag I Ag I Ag I Ag I Ag I", "substrate_atoms": 140, "positions_from_the_learned_potential_A": [[-4.37, 2.05, 6.51], [-1.24, 5.78, 6.51], [-5.58, 7.88, 7.44], [-5.61, 3.92, 7.69], [-2.54, 5.9, 7.68], [-3.07, 1.96, 7.67], [-2.81, 7.87, 7.56], [-2.77, 3.89, 7.67], [-1.52, 5.95, 9.17], [-4.36, 5.86, 8.87], [-4.08, 1.87, 9.16], [-1.24, 1.91, 8.89], [-2.8, 3.93, 10.44], [-2.78, 7.92, 10.43], [-5.64, 1.98, 10.4], [-5.52, 5.98, 10.4], [-5.59, 3.87, 10.4], [-5.56, 7.84, 10.41], [-4.18, 1.91, 11.8], [-1.4, 1.91, 11.8], [-1.39, 5.87, 11.81], [-4.19, 5.87, 11.81], [-5.58, 7.89, 13.2], [-5.58, 3.95, 13.2], [-2.79, 5.95, 13.2], [-2.79, 1.98, 13.2], [-2.79, 7.84, 13.2], [-2.79, 3.88, 13.2], [-1.39, 5.87, 14.59], [-4.19, 5.87, 14.59], [-4.18, 1.91, 14.6], [-1.4, 1.91, 14.6], [-2.79, 3.93, 15.99], [-2.79, 7.92, 15.99], [-5.58, 1.98, 15.99], [-5.58, 5.95, 15.99], [-5.58, 3.88, 15.99], [-5.58, 7.84, 15.99], [-4.18, 1.91, 17.38], [-1.4, 1.91, 17.38], [-1.39, 5.87, 17.39], [-4.19, 5.87, 17.39], [-5.58, 7.89, 18.78], [-5.58, 3.95, 18.78], [-2.79, 5.95, 18.78], [-2.79, 1.98, 18.78], [-2.79, 7.84, 18.78], [-2.79, 3.88, 18.78], [-1.41, 5.89, 20.22], [-4.21, 5.86, 20.14], [-4.14, 1.88, 20.24], [-1.37, 1.93, 20.12], [-2.78, 3.92, 21.54], [-2.79, 0.0, 21.56], [-5.49, 1.99, 21.61], [-5.64, 5.97, 21.6], [-5.56, 3.87, 21.58], [-5.58, 7.83, 21.6], [-4.36, 1.94, 23.12], [-1.51, 1.89, 22.78], [-1.2, 5.86, 23.12], [-4.06, 5.94, 22.85], [-5.57, 7.88, 24.59], [-5.48, 3.93, 24.41], [-2.93, 5.93, 24.24], [-2.49, 2.0, 24.36], [-2.71, 7.88, 24.34], [-2.76, 3.92, 24.29], [-4.11, 5.86, 25.59], [-1.11, 2.09, 25.4], [-9.95, 2.05, 6.51], [-6.82, 5.78, 6.51], [-0.0, 7.88, 7.44], [-0.03, 3.92, 7.69], [-8.11, 5.9, 7.68], [-8.64, 1.96, 7.67], [-8.38, 7.87, 7.56], [-8.35, 3.89, 7.67], [-7.09, 5.95, 9.17], [-9.94, 5.86, 8.87], [-9.66, 1.87, 9.16], [-6.81, 1.91, 8.89], [-8.38, 3.93, 10.44], [-8.36, 7.92, 10.43], [-0.06, 1.98, 10.4], [-11.1, 5.98, 10.4], [-0.01, 3.87, 10.4], [-11.14, 7.84, 10.41], [-9.76, 1.91, 11.8], [-6.97, 1.91, 11.8], [-6.97, 5.87, 11.81], [-9.76, 5.87, 11.81], [0.0, 7.89, 13.2], [0.0, 3.95, 13.2], [-8.37, 5.95, 13.2], [-8.37, 1.98, 13.2], [-8.37, 7.84, 13.2], [-8.37, 3.88, 13.2], [-6.97, 5.87, 14.59], [-9.76, 5.87, 14.59], [-9.76, 1.91, 14.6], [-6.97, 1.91, 14.6], [-8.37, 3.93, 15.99], [-8.37, 7.92, 15.99], [0.0, 1.98, 15.99], [0.0, 5.95, 15.99], [0.0, 3.88, 15.99], [0.0, 7.84, 15.99], [-9.76, 1.91, 17.38], [-6.97, 1.91, 17.38], [-6.97, 5.87, 17.39], [-9.76, 5.87, 17.39], [0.0, 7.89, 18.78], [0.0, 3.95, 18.78], [-8.37, 5.95, 18.78], [-8.37, 1.98, 18.78], [-8.37, 7.84, 18.78], [-8.37, 3.88, 18.78], [-7.0, 5.9, 20.24], [-9.79, 5.86, 20.11], [-9.73, 1.89, 20.22], [-6.95, 1.92, 20.12], [-8.35, 3.92, 21.52], [-8.37, 7.92, 21.52], [-11.12, 1.97, 21.57], [-0.03, 5.97, 21.56], [-11.13, 3.88, 21.57], [-0.01, 7.84, 21.56], [-9.91, 1.88, 23.09], [-7.09, 1.84, 22.79], [-6.77, 5.82, 23.16], [-9.6, 5.95, 22.78], [-11.12, 7.87, 24.53], [-11.1, 3.92, 24.23], [-8.56, 5.9, 24.27], [-8.15, 1.97, 24.22], [-8.35, 7.82, 24.37], [-8.41, 3.85, 24.25], [-9.92, 5.72, 25.42], [-6.89, 2.02, 25.48], [-5.73, 6.36, 42.58], [-7.08, 0.53, 43.89], [-6.81, 2.06, 41.58], [-7.6, 4.74, 41.31], [-6.52, 6.07, 39.08], [-7.42, 0.82, 39.07], [-6.52, 2.11, 36.74], [-7.42, 4.78, 36.74], [-6.52, 6.07, 34.41], [-7.42, 0.82, 34.41], [-6.52, 2.11, 32.08], [-7.42, 4.78, 32.08], [-6.55, 6.31, 29.9], [-7.54, 0.99, 29.72], [-6.72, 2.58, 27.64], [-7.09, 5.38, 27.24], [-2.01, 3.72, 42.58], [-3.37, 5.82, 43.89], [-3.09, 7.34, 41.58], [-3.89, 2.09, 41.31], [-2.81, 3.43, 39.08], [-3.7, 6.1, 39.07], [-2.81, 7.4, 36.74], [-3.7, 2.14, 36.74], [-2.81, 3.43, 34.41], [-3.7, 6.1, 34.41], [-2.81, 7.4, 32.08], [-3.7, 2.14, 32.08], [-2.79, 3.16, 29.53], [-3.79, 5.85, 29.93], [-3.23, 6.85, 27.36], [-3.91, 1.93, 27.25], [-9.45, 1.08, 42.58], [-10.8, 3.18, 43.89], [-10.53, 4.7, 41.58], [-0.17, 7.38, 41.31], [-10.24, 0.79, 39.08], [-11.14, 3.46, 39.07], [-10.24, 4.75, 36.74], [-11.14, 7.42, 36.74], [-10.24, 0.79, 34.41], [-11.14, 3.46, 34.41], [-10.24, 4.75, 32.08], [-11.14, 7.42, 32.08], [-10.34, 1.13, 29.97], [-11.14, 3.75, 29.57], [-9.92, 5.44, 27.68], [-0.55, 7.61, 27.96]], "relaxed_positions_A": [[-4.37, 2.05, 6.51], [-1.24, 5.78, 6.51], [-5.58, 7.88, 7.44], [-5.61, 3.92, 7.69], [-2.54, 5.9, 7.68], [-3.07, 1.96, 7.67], [-2.81, 7.87, 7.56], [-2.77, 3.89, 7.67], [-1.52, 5.95, 9.17], [-4.36, 5.86, 8.87], [-4.08, 1.87, 9.16], [-1.24, 1.91, 8.89], [-2.8, 3.93, 10.44], [-2.78, 7.92, 10.43], [-5.64, 1.98, 10.4], [-5.52, 5.98, 10.4], [-5.59, 3.87, 10.4], [-5.56, 7.84, 10.41], [-4.18, 1.91, 11.8], [-1.4, 1.91, 11.8], [-1.39, 5.87, 11.81], [-4.19, 5.87, 11.81], [-5.58, 7.89, 13.2], [-5.58, 3.95, 13.2], [-2.79, 5.95, 13.2], [-2.79, 1.98, 13.2], [-2.79, 7.84, 13.2], [-2.79, 3.88, 13.2], [-1.39, 5.87, 14.59], [-4.19, 5.87, 14.59], [-4.18, 1.91, 14.6], [-1.4, 1.91, 14.6], [-2.79, 3.93, 15.99], [-2.79, 7.92, 15.99], [-5.58, 1.98, 15.99], [-5.58, 5.95, 15.99], [-5.58, 3.88, 15.99], [-5.58, 7.84, 15.99], [-4.18, 1.91, 17.38], [-1.4, 1.91, 17.38], [-1.39, 5.87, 17.39], [-4.19, 5.87, 17.39], [-5.58, 7.89, 18.78], [-5.58, 3.95, 18.78], [-2.79, 5.95, 18.78], [-2.79, 1.98, 18.78], [-2.79, 7.84, 18.78], [-2.79, 3.88, 18.78], [-1.41, 5.88, 20.22], [-4.2, 5.86, 20.14], [-4.14, 1.88, 20.23], [-1.37, 1.93, 20.12], [-2.78, 3.92, 21.54], [-2.79, 0.0, 21.56], [-5.5, 1.99, 21.6], [-5.63, 5.97, 21.59], [-5.56, 3.88, 21.57], [-5.58, 7.83, 21.6], [-4.37, 1.94, 23.11], [-1.52, 1.88, 22.78], [-1.19, 5.86, 23.11], [-4.06, 5.94, 22.84], [-5.56, 7.87, 24.57], [-5.49, 3.92, 24.41], [-2.93, 5.92, 24.24], [-2.49, 1.98, 24.36], [-2.72, 7.88, 24.34], [-2.75, 3.92, 24.28], [-4.12, 5.85, 25.57], [-1.1, 2.09, 25.39], [-9.95, 2.05, 6.51], [-6.82, 5.78, 6.51], [-0.0, 7.88, 7.44], [-0.03, 3.92, 7.69], [-8.11, 5.9, 7.68], [-8.64, 1.96, 7.67], [-8.38, 7.87, 7.56], [-8.35, 3.89, 7.67], [-7.09, 5.95, 9.17], [-9.94, 5.86, 8.87], [-9.66, 1.87, 9.16], [-6.81, 1.91, 8.89], [-8.38, 3.93, 10.44], [-8.36, 7.92, 10.43], [-0.06, 1.98, 10.4], [-11.1, 5.98, 10.4], [-0.01, 3.87, 10.4], [-11.14, 7.84, 10.41], [-9.76, 1.91, 11.8], [-6.97, 1.91, 11.8], [-6.97, 5.87, 11.81], [-9.76, 5.87, 11.81], [0.0, 7.89, 13.2], [0.0, 3.95, 13.2], [-8.37, 5.95, 13.2], [-8.37, 1.98, 13.2], [-8.37, 7.84, 13.2], [-8.37, 3.88, 13.2], [-6.97, 5.87, 14.59], [-9.76, 5.87, 14.59], [-9.76, 1.91, 14.6], [-6.97, 1.91, 14.6], [-8.37, 3.93, 15.99], [-8.37, 7.92, 15.99], [0.0, 1.98, 15.99], [0.0, 5.95, 15.99], [0.0, 3.88, 15.99], [0.0, 7.84, 15.99], [-9.76, 1.91, 17.38], [-6.97, 1.91, 17.38], [-6.97, 5.87, 17.39], [-9.76, 5.87, 17.39], [0.0, 7.89, 18.78], [0.0, 3.95, 18.78], [-8.37, 5.95, 18.78], [-8.37, 1.98, 18.78], [-8.37, 7.84, 18.78], [-8.37, 3.88, 18.78], [-7.0, 5.9, 20.24], [-9.79, 5.86, 20.11], [-9.73, 1.89, 20.22], [-6.96, 1.92, 20.12], [-8.35, 3.92, 21.52], [-8.37, 7.92, 21.52], [-11.12, 1.98, 21.57], [-0.03, 5.97, 21.55], [-11.14, 3.88, 21.57], [-0.01, 7.84, 21.56], [-9.91, 1.89, 23.08], [-7.09, 1.85, 22.79], [-6.76, 5.82, 23.15], [-9.6, 5.95, 22.77], [-11.12, 7.88, 24.5], [-11.11, 3.91, 24.23], [-8.57, 5.88, 24.27], [-8.15, 1.95, 24.23], [-8.36, 7.83, 24.36], [-8.41, 3.86, 24.25], [-9.93, 5.72, 25.41], [-6.89, 2.02, 25.47], [-5.75, 6.37, 42.57], [-7.1, 0.54, 43.88], [-6.83, 2.07, 41.57], [-7.62, 4.75, 41.3], [-6.54, 6.08, 39.06], [-7.44, 0.83, 39.06], [-6.54, 2.12, 36.73], [-7.44, 4.79, 36.73], [-6.54, 6.08, 34.4], [-7.44, 0.83, 34.4], [-6.54, 2.12, 32.07], [-7.44, 4.79, 32.07], [-6.55, 6.36, 29.94], [-7.57, 1.03, 29.7], [-6.71, 2.64, 27.64], [-7.08, 5.42, 27.26], [-2.03, 3.73, 42.57], [-3.39, 5.83, 43.88], [-3.11, 7.35, 41.57], [-3.91, 2.1, 41.3], [-2.83, 3.44, 39.06], [-3.72, 6.11, 39.06], [-2.83, 7.4, 36.73], [-3.72, 2.15, 36.73], [-2.83, 3.44, 34.4], [-3.72, 6.11, 34.4], [-2.83, 7.4, 32.07], [-3.72, 2.15, 32.07], [-2.82, 3.18, 29.53], [-3.8, 5.88, 29.93], [-3.22, 6.84, 27.34], [-3.91, 1.9, 27.27], [-9.47, 1.09, 42.57], [-10.82, 3.18, 43.88], [-10.55, 4.71, 41.57], [-0.19, 7.39, 41.3], [-10.26, 0.8, 39.06], [-11.16, 3.47, 39.06], [-10.26, 4.76, 36.73], [-11.16, 7.43, 36.73], [-10.26, 0.8, 34.4], [-11.16, 3.47, 34.4], [-10.26, 4.76, 32.07], [-11.16, 7.43, 32.07], [-10.37, 1.12, 29.94], [-11.17, 3.74, 29.57], [-9.88, 5.4, 27.71], [-0.54, 7.56, 27.93]], "largest_force_eV_per_A": 0.046}, "notes_on_the_results": {"warnings": ["BaSrTi₂O₆'s bare levels, and so the dipole, are those of its partly filled plane, and may be far from a real surface's. So may the line-up, where the crystals hardly bond.", "Alone, the slab of AgI has rearranged, moving an atom of Ag by 1.4 Å. Its bare levels are that slab's, and the work is measured against it."]}, "run_times": ["structure search with the learned potential PET-MAD and D3 (188 atoms): 348 s on 16 vCPUs (AMD EPYC).", "r²SCAN+rVV10 potentials and edges of a bulk crystal in our DFT code, 2 runs (2 to 10 atoms): 6 to 10 s each on 16 vCPUs (AMD EPYC).", "HSE06 band edges of a bulk crystal in our DFT code, 2 runs (2 to 10 atoms): 8 to 11 s each on 16 vCPUs (AMD EPYC).", "r²SCAN+rVV10 relaxation of a slab in our DFT code, 3 runs (48 to 188 atoms): 32 to 725 s each on 16 vCPUs (Intel Xeon).", "r²SCAN+rVV10 single point of a slab in our DFT code, 3 runs (48 to 188 atoms): 48 to 426 s each on 16 vCPUs (Intel Xeon)."]}